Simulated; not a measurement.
{"material": "amorphous Mg₅₆Si₃₃Al₆Ti₅ oxide", "family": "silicate, aluminate and oxynitride glasses", "design": {"Al": 6, "Mg": 56, "Sr": 0, "La": 0, "Y": 0, "Sc": 0, "Ta": 0, "Ti": 5, "nitrogen": 0}, "nominal_atomic_percent": {"Mg": 23.24, "Si": 13.69, "Al": 2.49, "Ti": 2.08, "O": 58.51}, "method": "One small cell of this glass, which a learned potential quenched from the melt. r²SCAN in the DFT code relaxed the atoms without spin, in a cell whose volume the potential had set, and HSE06 was run on the result. A gap lies between a cell's highest filled and lowest empty levels at Γ, so tail and defect states count. The formation energy is from the elements' crystals and O₂ and N₂ molecules, with no correction. The quench is many orders of magnitude faster than any real melt's, and the glass has no hydrogen or pores, so a deposited film may be denser or lighter. This composition may crystallise or unmix when it is really melted.", "check_against_measurements": "None of these values has been checked against measurements.", "atoms_in_the_cell": {"Al": 2, "Mg": 19, "O": 48, "Si": 11, "Ti": 2}, "shows_crystalline_order": false, "formation_energy_ev_per_atom": -2.958, "r2scan_gap_ev": 3.841, "hse06_gap_ev": 5.186, "relaxation": {"converged": true, "steps": 6, "energy_change_ev": -0.115, "largest_force_left_ev_per_angstrom": 0.05}, "structure_from_the_learned_potential": {"cubic_cell_side_angstrom": 9.996, "positions_angstrom": {"Al": [[7.943, 3.915, 6.181], [0.459, 8.549, 6.341]], "Mg": [[6.398, 5.372, 2.992], [9.447, 2.902, 9.112], [1.301, 9.92, 3.28], [4.272, 0.425, 2.424], [7.146, 5.914, 9.814], [9.247, 7.843, 1.275], [4.177, 7.233, 1.534], [8.292, 9.151, 4.27], [4.025, 6.703, 8.542], [4.029, 5.526, 5.8], [2.48, 3.57, 8.089], [9.117, 9.458, 9.0], [1.931, 0.803, 7.754], [4.618, 0.792, 9.45], [0.347, 6.051, 4.567], [1.51, 5.586, 0.091], [0.309, 2.801, 3.529], [6.319, 9.676, 6.512], [1.75, 2.604, 0.916]], "O": [[8.702, 1.109, 0.111], [0.518, 1.383, 2.075], [0.592, 8.783, 0.106], [2.678, 2.192, 6.508], [2.76, 7.201, 9.993], [6.139, 9.54, 8.448], [5.505, 7.183, 9.756], [8.63, 5.272, 8.721], [4.747, 2.419, 8.413], [2.03, 3.474, 2.825], [2.906, 0.872, 3.921], [4.066, 7.43, 6.774], [5.458, 9.579, 0.922], [4.101, 4.861, 7.663], [2.915, 9.742, 9.146], [8.915, 2.607, 7.003], [7.908, 0.462, 5.763], [8.923, 9.425, 2.409], [9.215, 5.223, 6.149], [6.645, 8.417, 4.983], [5.609, 5.99, 4.755], [9.834, 7.422, 7.499], [5.714, 4.433, 9.721], [7.341, 3.391, 4.611], [9.962, 0.114, 7.227], [7.827, 8.207, 9.959], [0.164, 1.363, 4.859], [6.568, 4.095, 7.202], [0.418, 6.324, 1.587], [2.922, 4.206, 0.104], [1.172, 5.202, 8.113], [3.952, 1.968, 1.132], [5.539, 1.423, 3.86], [3.96, 5.192, 2.327], [2.322, 5.638, 4.52], [3.964, 3.687, 4.619], [9.938, 3.885, 0.845], [4.06, 8.27, 4.371], [5.804, 7.329, 2.633], [9.547, 4.631, 3.432], [2.105, 9.084, 6.236], [9.983, 8.121, 4.713], [4.452, 0.134, 6.158], [2.692, 9.055, 1.804], [6.008, 3.545, 2.345], [7.905, 5.656, 1.639], [1.296, 2.233, 8.976], [7.98, 1.832, 2.648]], "Si": [[9.413, 5.048, 1.864], [6.254, 8.667, 9.824], [5.344, 3.876, 8.184], [9.71, 5.789, 7.648], [2.199, 8.766, 0.251], [3.639, 8.725, 5.913], [5.556, 7.526, 4.222], [3.006, 4.516, 3.542], [6.679, 2.498, 3.423], [8.975, 0.928, 1.701], [9.245, 1.236, 6.175]], "Ti": [[4.467, 3.717, 1.024], [3.784, 1.789, 5.139]]}}, "structure_relaxed_by_dft": {"cubic_cell_side_angstrom": 9.996, "positions_angstrom": {"Al": [[7.945, 3.908, 6.184], [0.437, 8.553, 6.344]], "Mg": [[6.317, 5.343, 2.991], [9.461, 2.898, 9.136], [1.312, 9.952, 3.273], [4.325, 0.456, 2.427], [7.135, 5.86, 9.83], [9.257, 7.884, 1.269], [4.19, 7.306, 1.541], [8.27, 9.178, 4.261], [4.004, 6.672, 8.553], [4.048, 5.534, 5.808], [2.467, 3.577, 8.08], [9.106, 9.493, 9.005], [1.932, 0.808, 7.768], [4.648, 0.777, 9.408], [0.349, 6.033, 4.57], [1.498, 5.589, 0.116], [0.369, 2.807, 3.534], [6.307, 9.694, 6.491], [1.752, 2.63, 0.917]], "O": [[8.712, 1.129, 0.12], [0.538, 1.412, 2.069], [0.599, 8.825, 0.1], [2.601, 2.191, 6.469], [2.76, 7.213, 0.022], [6.17, 9.535, 8.438], [5.529, 7.152, 9.727], [8.628, 5.293, 8.738], [4.703, 2.38, 8.319], [2.06, 3.515, 2.78], [2.909, 0.919, 3.905], [4.059, 7.427, 6.796], [5.428, 9.531, 0.884], [4.091, 4.836, 7.66], [2.93, 9.744, 9.145], [8.937, 2.608, 7.012], [7.907, 0.475, 5.764], [8.946, 9.452, 2.409], [9.22, 5.221, 6.163], [6.632, 8.428, 4.975], [5.607, 5.998, 4.755], [9.84, 7.421, 7.518], [5.714, 4.356, 9.709], [7.319, 3.375, 4.633], [9.966, 0.126, 7.233], [7.84, 8.209, 9.96], [0.163, 1.358, 4.85], [6.565, 4.083, 7.206], [0.369, 6.34, 1.586], [2.939, 4.221, 0.13], [1.165, 5.199, 8.127], [3.977, 1.965, 1.091], [5.579, 1.369, 3.838], [3.998, 5.219, 2.362], [2.329, 5.615, 4.541], [3.974, 3.674, 4.627], [9.961, 3.913, 0.829], [4.044, 8.237, 4.383], [5.803, 7.341, 2.638], [9.58, 4.619, 3.422], [2.087, 9.062, 6.223], [9.94, 8.095, 4.729], [4.425, 0.121, 6.176], [2.697, 9.08, 1.804], [5.973, 3.514, 2.364], [7.869, 5.599, 1.659], [1.313, 2.24, 8.986], [8.003, 1.855, 2.652]], "Si": [[9.395, 5.04, 1.865], [6.267, 8.643, 9.796], [5.324, 3.838, 8.166], [9.709, 5.787, 7.661], [2.205, 8.786, 0.248], [3.631, 8.709, 5.92], [5.549, 7.524, 4.222], [3.036, 4.517, 3.551], [6.68, 2.484, 3.428], [8.992, 0.959, 1.707], [9.25, 1.242, 6.171]], "Ti": [[4.454, 3.705, 1.041], [3.762, 1.8, 5.165]]}}, "run_times": ["a learned potential's quench at 7 K/ps in LAMMPS, 4 melts to a run, 4 runs (400 atoms): 2,890 to 4,595 s each on 4 vCPUs (AMD EPYC, Intel Xeon).", "a learned potential's quench of 6 small cells in LAMMPS (82 atoms): 297 s on 4 vCPUs (AMD EPYC).", "r²SCAN relaxation, 6 runs (79 to 82 atoms): 27 to 50 s each on 16 vCPUs (AMD EPYC, Intel Xeon).", "r²SCAN single point, 6 runs (79 to 82 atoms): 5 to 22 s each on 16 vCPUs (AMD EPYC, Intel Xeon).", "HSE06 single point, 6 runs (79 to 82 atoms): 16 to 37 s each on 16 vCPUs (AMD EPYC, Intel Xeon)."]}